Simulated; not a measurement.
{"formula": "RaGa2", "space_group": "P6/mmm", "property": "orbital make-up of the electronic states", "method": {"name": "r²SCAN, with Löwdin's projections of the states", "program": "our DFT code", "known_error": "In our tests on 61 crystals, our DFT code and VASP agreed within 0.05 eV on a centre and 1 point on a share nine times in ten, but another choice of orbitals often changes a share by 10 to 60% of itself, and typically moves a centre by 0.1 eV, or by 0.3 for an early metal's d and 0.7 for a metal's p."}, "notes": ["Our DFT code projects the states on free atoms' orbitals, made orthogonal by Löwdin's method, and our own script averages over energy, so counts and shares are approximate.", "A shell's centre is the mean energy of the middle 80% of its filled states, over all its element's atoms, and its marks are the means around their 10% and 90% points. Its count includes its share of the bonds, so a formally empty shell has one too.", "Energies are from the Fermi level, and states are counted down to −17 eV. A shell may have gaps between its marks, so its centre is a mean and needn't be a level. Weight in a distant band can pull a mark far out, and the centre too.", "Densities of states are of both spins, and are converged to about 5%, except beside narrow peaks and in dips. Those at the Fermi level are averaged over about 0.1 eV, so beside a steep edge they take in its tail.", "The rest of the states lies in shells that aren't named, such as most elements' outer s, or in no orbital, as between the atoms. Most metals' empty p shells aren't projected on, so their neighbours' counts and shares take in part of that weight.", "The empty d shell of Ra is projected on for the shares, and not for the counts.", "The d shell of Ra is wide enough to take in part of the neighbours' states, so its weight at the Fermi level can be too high.", "The values leave out spin–orbit coupling.", "The remaining notes are on the crystal's structure and ground state.", "Rough estimates, from structures that learned potentials relaxed, put some other structures of this formula higher, and DFT didn't calculate them.", "Nearly all the compounds of Ra from which the hull is built are copies of like elements' compounds, so a missing competing phase is likelier than usual."], "values": {"filled_shells": {"Ga 4s": {"electrons_per_atom": 1.2, "centre_eV": -6.22, "lower_mark_eV": -8.3, "upper_mark_eV": -2.9}, "Ga 4p": {"electrons_per_atom": 2.5, "centre_eV": -2.19, "lower_mark_eV": -7.6, "upper_mark_eV": -0.4}}, "states_at_the_fermi_level_per_eV_per_atom": 0.61, "mean_states_per_eV_per_atom_in_ranges_from_the_fermi_level": {"−1.5 to 0 eV": 0.64, "−0.3 to 0 eV": 0.38, "0 to 0.3 eV": 0.67, "0 to 1.5 eV": 0.44}, "shares_at_the_fermi_level_percent": {"Ga 4p": 64, "Ra 6d": 31, "Ga 4s": 1, "the rest": 5}, "states_at_the_fermi_level_per_eV_per_atom_of_its_element": {"Ra 6d": 0.56, "Ga 4s": 0.005, "Ga 4p": 0.58}}, "structure": {"cell": {"a": 4.468, "c": 5.302}, "sites": [["Ra", "1a", 0, 0, 0], ["Ga", "2d", "1/3", "2/3", 0.5]], "relaxed_in": "r²SCAN", "starting_structure": "a guess, made by putting other elements into another crystal's structure, with its cell estimated from like compounds, by learned potentials and a fit to DFT's volumes"}, "ground_state": {"method": "r²SCAN", "program": "our DFT code", "energy_above_hull_meV_per_atom": 0, "magnetic_order": "none"}, "notes_on_the_results": {"notes": ["Within 1.5 eV of the Fermi level the density of states, per eV and atom and averaged over about 0.1 eV, is highest (1.14) at −0.80 eV. It stays above half of that from −1.13 to −0.48 eV. Within 1.5 eV of the Fermi level it is lowest (0.27) at +1.40 eV."]}, "run_times": {"this_property": ["Our DFT code, r²SCAN single point with density of states, 2 runs (3 atoms, 567 k-points, 3,757-point k-mesh for the density of states): 19 to 23 s each on 4 vCPUs (Intel Xeon).", "Of these, the runs added for the analysis of the shells (methods run: r²SCAN) used 92 vCPU-seconds.", "Of these, the runs added for the analysis of the Fermi level (methods run: r²SCAN) used 76 vCPU-seconds.", "A calculation may also rest on runs that weren't added for it."]}}